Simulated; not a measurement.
{"material": "Cm AlGa₃N₄(010) [wurtzite (11-20)] on Immm RbO(011)", "family": "junctions of semiconductors and insulators", "design": {"substrate": "RbO", "film": "AlGa3N4", "fit": 1}, "method": "One abrupt interface between two stoichiometric slabs in vacuum, at 0 K, with the film strained to the substrate. Indices are on the axes of each space group's standard setting. Each crystal was relaxed beforehand in r²SCAN+rVV10 in VASP. The learned potential PET-MAD ranked its faces and endings, and with D3 chose the arrangement, and but for magnetic metals and some other magnets set the film's thinning and inner displacements and each slab's far face, which DFT holds as they are. r²SCAN+rVV10 in our DFT code (PAW, 480 eV, dipole correction) relaxed up to 6 Å on each side of the interface, and the same atoms of each slab alone, for up to three pairs of endings. The values are those of the pair with the highest work of separation less the cost of its two cuts, which is the potential's less what the bare slabs gain in DFT. Band edges are those of the unstrained bulk crystals in HSE06, plus any spin–orbit shift from r²SCAN in VASP, lined up by the atoms' potentials in each slab's middle, and followed to the interface along any field there.", "check_against_measurements": {"summary": "The valence offsets were compared with published measurements on 103 pairs, whatever face was measured, and the conduction offsets on 40, many of them derived from measured gaps. They were 0.91 and 0.93 eV off (root mean square). Half of the valence offsets were within 0.38 eV, but 19 missed by over 1 eV, and the worst by 3.9 eV. Sorted afterwards, those with a face that is said to be made neutral by a partly filled plane, or with a warning of a field, did no better than predicting no change, and those with a gap of over 6 eV were about 1.2 eV off. The work and the dipole are unchecked. About a fifth of the library was added after this comparison: most of its magnets, ordered alloys and semimetals, every crystal of over 24 atoms, and those with Pr, Nd or a noble gas.", "properties": {"valence offset": {"bar": "missed, with a mean error in a change of 0.92 eV, against a bar of 0.35 and 1.76 for predicting no change", "least_change_taken_as_resolved": "0.95 eV"}, "conduction offset": {"bar": "missed, with a mean error in a change of 0.70 eV, against a bar of 0.35 and 1.42 for predicting no change", "least_change_taken_as_resolved": "0.95 eV"}}}, "known_limit": "Our DFT code often warns that a k-mesh, which is shifted off Γ, lacks the crystal's symmetry. For 107 bulk crystals with that warning, the HSE06 gaps were within 0.1 eV of VASP's. Its effect on the slabs is untested.", "warnings": ["AlGa₃N₄ is a small ordered cell, which stands for a crystal whose mixed atoms are usually disordered. Its gap and band edges may differ from a random one's by a few tenths of an eV.", "Nothing tests how far the two crystals would react in time, or whether this interface could be grown. Other faces, endings or oxygen contents can give very different values."], "caution": "Some of these results are doubtful; see the notes after them.", "substrate": {"formula": "RbO", "space_group": "Immm", "lattice_lengths_A": [4.14, 5.951, 7.025], "face": "(011)", "cells_in_the_ending": 1, "outer_planes_before_relaxing": "Rb, O at 0.5 Å, O at 1.7 Å, Rb at 2.2 Å", "on_the_relaxed_bare_face": "each element's outermost atom lies at a depth of 0.0 Å for Rb and 0.6 Å for O", "hse06_gap_eV": 3.5, "r2scan_rvv10_gap_without_spin_orbit_coupling_eV": 2.21, "spin_orbit_coupling_included": true, "bare_ionisation_energy_eV": 2.63, "bare_electron_affinity_eV": -0.87}, "film": {"formula": "AlGa3N4", "space_group": "Cm", "lattice_lengths_A": [11.642, 3.161, 5.475], "face": "(010)", "cells_in_the_ending": 1, "outer_planes_before_relaxing": "AlGa₃N₄, AlGa₃N₄ at 1.6 Å", "on_the_relaxed_bare_face": "each element's outermost atom lies at a depth of 0.0 Å for N, 0.2 Å for Ga and 0.3 Å for Al", "note": "The lattice lengths are the unstrained crystal's, and the bare levels the strained film's.", "hse06_gap_eV": 3.73, "r2scan_rvv10_gap_without_spin_orbit_coupling_eV": 2.87, "spin_orbit_coupling_included": true, "bare_ionisation_energy_eV": 6.71, "bare_electron_affinity_eV": 2.98}, "fit": "2 cells of AlGa₃N₄(010) on 6 of RbO(011), with [101] along [11-1], in 114.3 Å² and 288 atoms; the film is strained by +3.5% and −1.8% in the plane and −0.6% along its normal", "values": {"valence_offset_eV": -1.6, "conduction_offset_eV": -1.36, "work_of_separation_J_per_m2": 0.6, "shortest_distance_across_A": 1.93, "interface_dipole_eV": 2.49, "alignment": "staggered (type II), with the lower conduction edge in AlGa₃N₄ and the higher valence edge in RbO"}, "standard_errors": {}, "definitions": {"valence_offset_eV": "The film's valence edge less the substrate's.", "conduction_offset_eV": "The film's conduction edge less the substrate's.", "work_of_separation_J_per_m2": "The energy to part the interface into two relaxed slabs, with the film still strained.", "shortest_distance_across_A": "The shortest distance between an atom of the substrate and one of the film.", "interface_dipole_eV": "How far joining raises the film's levels against the substrate's, from where a common vacuum level puts them."}, "search": ["the learned potential PET-MAD, with D3's dispersion, relaxed 32 placings, and has a work of separation of 0.60 J/m² for this one", "RbO ends, before relaxing and in one cell of its face, in Rb, O at 0.5 Å, O at 1.7 Å, Rb at 2.2 Å", "AlGa₃N₄ ends, before relaxing and in one cell of its face, in AlGa₃N₄, AlGa₃N₄ at 1.6 Å", "AlGa₃N₄'s indices are on its ordered cell's axes, and its (010) is the (11-20) face of its parent wurtzite"], "other_endings": [], "bonding": "shortest distance across 1.93 Å (Ga–O, the film's atom first); contacts within 1.17 times their covalent radii and 0.7 Å of both atoms' shortest: Ga–O 1.7 per nm² at 1.93 Å, N–Rb 7.0 per nm² at 2.80–3.38 Å, Ga–Rb 3.5 per nm² at 3.27–3.50 Å, Al–Rb 1.7 per nm² at 3.32–3.51 Å", "structure": {"cell_A": [[4.14, 9.207, 0.0], [-10.35, 4.603, 0.0], [0.0, 0.0, 50.4]], "symbols": "Rb O O Rb Rb O O Rb Rb O O Rb Rb O O Rb Rb O O Rb Rb O O Rb Rb O O Rb Rb O O Rb Rb O O Rb Rb O O Rb Rb O O Rb Rb O O Rb Rb O O Rb Rb O O Rb Rb O O Rb Rb O O Rb Rb O O Rb Rb O O Rb Rb O O Rb Rb O O Rb Rb O O Rb Rb O O Rb Rb O O Rb Rb O O Rb Ga Ga Ga Al N N N N Ga Ga Ga Al N N N N Ga Ga Ga Al N N N N Ga Ga Ga Al N N N N Ga Ga Ga Al N N N N Ga Ga Ga Al N N N N Ga Ga Ga Al N N N N Ga Ga Ga Al N N N N Ga Ga Ga Al N N N N Ga Ga Ga Al N N N N Ga Ga Ga Al N N N N Ga Ga Ga Al N N N N Ga Ga Ga Al N N N N Ga Ga Ga Al N N N N Ga Ga Ga Al N N N N Ga Ga Ga Al N N N N Ga Ga Ga Al N N N N Ga Ga Ga Al N N N N Ga Ga Ga Al N N N N Ga Ga Ga Al N N N N Ga Ga Ga Al N N N N Ga Ga Ga Al N N N N Ga Ga Ga Al N N N N Ga Ga Ga Al N N N N", "substrate_atoms": 96, "positions_from_the_learned_potential_A": [[-6.22, 6.23, 7.17], [-6.23, 9.06, 7.73], [-4.16, 5.44, 8.87], [-4.15, 8.25, 9.41], [-4.14, 5.51, 11.74], [-4.14, 8.31, 12.27], [-6.21, 4.68, 13.43], [-6.21, 7.48, 13.97], [-6.21, 4.75, 16.28], [-6.21, 7.55, 16.81], [-6.21, 8.53, 17.97], [-4.14, 6.74, 18.56], [-6.22, 8.56, 20.97], [-4.17, 6.73, 21.42], [-4.14, 7.7, 22.56], [-6.22, 5.94, 23.28], [-0.01, 1.63, 7.17], [-0.02, 4.46, 7.73], [-8.3, 5.44, 8.87], [-8.29, 8.25, 9.41], [-8.28, 5.51, 11.74], [-8.28, 8.31, 12.27], [-0.0, 0.08, 13.43], [-0.0, 2.88, 13.97], [-0.0, 0.15, 16.28], [-0.0, 2.95, 16.81], [-0.0, 3.93, 17.97], [-8.28, 6.73, 18.55], [0.04, 4.0, 20.86], [-8.3, 6.74, 21.34], [-8.29, 7.67, 22.49], [-0.04, 1.49, 23.16], [-2.08, 6.23, 7.17], [-2.09, 9.06, 7.73], [-0.02, 5.44, 8.87], [-0.01, 8.25, 9.41], [-0.0, 5.51, 11.74], [-0.0, 8.31, 12.27], [-2.07, 4.68, 13.43], [-2.07, 7.48, 13.97], [-2.07, 4.75, 16.28], [-2.07, 7.55, 16.81], [-2.07, 8.53, 17.97], [0.0, 6.74, 18.53], [-2.13, 8.59, 20.91], [0.0, 6.8, 21.3], [-0.0, 7.81, 22.39], [-2.0, 5.97, 23.12], [-4.15, 10.83, 7.17], [-8.3, 4.46, 7.73], [-2.09, 10.05, 8.87], [-6.22, 3.65, 9.41], [-2.07, 10.11, 11.74], [-6.21, 3.7, 12.27], [-4.14, 9.29, 13.43], [-4.14, 12.08, 13.97], [-4.14, 9.36, 16.28], [-4.14, 12.15, 16.81], [-8.28, 3.93, 17.97], [-2.07, 11.34, 18.56], [-8.28, 3.95, 20.96], [-2.11, 11.33, 21.45], [-6.21, 3.1, 22.57], [-4.17, 10.58, 23.31], [2.06, 6.23, 7.17], [2.05, 9.06, 7.73], [-6.23, 10.05, 8.87], [-6.22, 12.85, 9.41], [-6.21, 10.11, 11.74], [-6.21, 12.91, 12.27], [2.07, 4.68, 13.43], [2.07, 7.48, 13.97], [2.07, 4.75, 16.28], [2.07, 7.55, 16.81], [2.07, 8.53, 17.97], [-6.21, 11.33, 18.55], [2.1, 8.61, 20.85], [-6.23, 11.35, 21.35], [-6.22, 12.31, 22.48], [2.04, 6.11, 23.18], [-0.01, 10.83, 7.17], [-4.16, 4.46, 7.73], [2.05, 10.05, 8.87], [-2.08, 3.65, 9.41], [2.07, 10.11, 11.74], [-2.07, 3.7, 12.27], [-0.0, 9.29, 13.43], [-4.14, 2.88, 13.97], [-0.0, 9.36, 16.28], [-4.14, 2.95, 16.81], [-4.14, 3.93, 17.97], [-2.07, 2.14, 18.53], [-4.2, 3.98, 20.91], [-2.08, 2.19, 21.3], [-2.08, 3.2, 22.4], [0.07, 10.56, 23.15], [-1.3, 5.76, 42.98], [-0.99, 2.84, 42.96], [0.75, 10.37, 42.97], [1.08, 7.46, 42.95], [-2.24, 4.19, 43.13], [-1.55, 1.11, 43.23], [-0.13, 8.78, 43.17], [0.53, 5.78, 43.19], [-1.95, 11.67, 41.69], [-1.31, 8.64, 41.67], [1.15, 4.78, 41.69], [-3.37, 4.04, 41.66], [2.38, 7.62, 41.62], [-2.1, 6.88, 41.64], [-4.79, 5.3, 41.64], [-4.15, 2.31, 41.64], [-1.45, 5.92, 40.04], [-0.78, 2.88, 40.03], [0.62, 10.54, 40.03], [1.29, 7.48, 40.03], [-2.29, 4.16, 40.06], [-1.57, 1.1, 40.07], [-0.15, 8.75, 40.06], [0.51, 5.75, 40.07], [-1.97, 11.68, 38.49], [-1.3, 8.63, 38.49], [1.13, 4.79, 38.49], [-3.36, 4.03, 38.49], [2.38, 7.61, 38.49], [-2.1, 6.86, 38.49], [-4.8, 5.3, 38.49], [-4.16, 2.31, 38.49], [-1.45, 5.93, 36.92], [-0.78, 2.87, 36.92], [0.61, 10.55, 36.92], [1.3, 7.48, 36.92], [-2.28, 4.16, 36.92], [-1.59, 1.11, 36.92], [-0.14, 8.75, 36.92], [0.5, 5.77, 36.92], [-1.97, 11.68, 35.35], [-1.3, 8.63, 35.35], [1.13, 4.79, 35.35], [-3.36, 4.03, 35.35], [2.38, 7.61, 35.35], [-2.1, 6.86, 35.35], [-4.8, 5.3, 35.35], [-4.16, 2.31, 35.35], [-1.45, 5.93, 33.78], [-0.78, 2.87, 33.77], [0.61, 10.55, 33.77], [1.3, 7.48, 33.78], [-2.28, 4.16, 33.78], [-1.59, 1.11, 33.77], [-0.14, 8.75, 33.77], [0.5, 5.77, 33.77], [-1.97, 11.68, 32.2], [-1.3, 8.63, 32.2], [1.13, 4.79, 32.2], [-3.36, 4.03, 32.2], [2.38, 7.61, 32.2], [-2.1, 6.86, 32.2], [-4.8, 5.3, 32.2], [-4.16, 2.31, 32.2], [-1.46, 5.92, 30.64], [-0.78, 2.88, 30.65], [0.61, 10.55, 30.64], [1.29, 7.48, 30.65], [-2.28, 4.16, 30.64], [-1.59, 1.11, 30.63], [-0.13, 8.75, 30.63], [0.5, 5.76, 30.63], [-1.97, 11.67, 29.09], [-1.3, 8.63, 29.11], [1.14, 4.78, 29.11], [-3.37, 4.02, 29.11], [2.36, 7.6, 29.06], [-2.09, 6.85, 29.04], [-4.81, 5.29, 29.05], [-4.15, 2.3, 29.05], [-1.44, 5.9, 27.46], [-0.81, 2.88, 27.47], [0.62, 10.52, 27.46], [1.27, 7.47, 27.48], [-2.29, 4.16, 27.5], [-1.59, 1.11, 27.48], [-0.14, 8.74, 27.48], [0.5, 5.75, 27.48], [-1.83, 11.5, 26.15], [-1.52, 8.57, 26.19], [1.26, 4.58, 26.2], [-3.61, 3.98, 26.22], [2.39, 7.62, 25.98], [-2.07, 6.84, 25.89], [-4.8, 5.31, 25.92], [-4.14, 2.3, 25.92], [-6.48, 8.06, 42.98], [-6.16, 5.14, 42.96], [-4.42, 12.67, 42.97], [-4.09, 9.76, 42.95], [-7.42, 6.49, 43.13], [-6.72, 3.41, 43.23], [-5.3, 11.08, 43.17], [-4.65, 8.09, 43.19], [3.22, 9.37, 41.69], [-6.48, 10.94, 41.67], [-4.02, 7.09, 41.69], [-8.55, 6.34, 41.66], [-2.8, 9.92, 41.62], [-7.27, 9.18, 41.64], [0.39, 3.0, 41.64], [-9.32, 4.61, 41.64], [-6.63, 8.23, 40.04], [-5.96, 5.18, 40.03], [-4.56, 12.84, 40.03], [-3.88, 9.78, 40.03], [-7.47, 6.46, 40.06], [-6.75, 3.4, 40.07], [-5.32, 11.05, 40.06], [-4.67, 8.05, 40.07], [3.2, 9.38, 38.49], [-6.47, 10.93, 38.49], [-4.05, 7.1, 38.49], [-8.53, 6.33, 38.49], [-2.8, 9.91, 38.49], [-7.28, 9.17, 38.49], [0.38, 3.0, 38.49], [-9.33, 4.62, 38.49], [-6.63, 8.23, 36.92], [-5.95, 5.17, 36.92], [-4.57, 12.85, 36.92], [-3.88, 9.78, 36.92], [-7.46, 6.46, 36.92], [-6.76, 3.41, 36.92], [-5.32, 11.05, 36.92], [-4.67, 8.07, 36.92], [3.2, 9.38, 35.35], [-6.47, 10.93, 35.35], [-4.05, 7.1, 35.35], [-8.53, 6.33, 35.35], [-2.8, 9.91, 35.35], [-7.28, 9.17, 35.35], [0.38, 3.0, 35.35], [-9.33, 4.62, 35.35], [-6.63, 8.23, 33.78], [-5.95, 5.17, 33.77], [-4.57, 12.85, 33.77], [-3.88, 9.78, 33.78], [-7.46, 6.46, 33.78], [-6.76, 3.41, 33.77], [-5.32, 11.05, 33.77], [-4.67, 8.07, 33.77], [3.2, 9.38, 32.2], [-6.47, 10.93, 32.2], [-4.05, 7.1, 32.2], [-8.53, 6.33, 32.2], [-2.8, 9.91, 32.2], [-7.28, 9.17, 32.2], [0.38, 3.0, 32.2], [-9.33, 4.62, 32.2], [-6.63, 8.23, 30.64], [-5.95, 5.18, 30.64], [-4.56, 12.85, 30.64], [-3.88, 9.78, 30.65], [-7.46, 6.46, 30.64], [-6.76, 3.42, 30.63], [-5.31, 11.05, 30.63], [-4.68, 8.07, 30.62], [3.2, 9.37, 29.1], [-6.48, 10.93, 29.11], [-4.04, 7.08, 29.1], [-8.54, 6.32, 29.12], [-2.81, 9.91, 29.06], [-7.27, 9.16, 29.04], [0.37, 2.99, 29.06], [-9.33, 4.6, 29.04], [-6.61, 8.22, 27.44], [-5.97, 5.18, 27.46], [-4.54, 12.84, 27.45], [-3.88, 9.78, 27.47], [-7.45, 6.46, 27.51], [-6.75, 3.42, 27.46], [-5.3, 11.05, 27.48], [-4.66, 8.06, 27.46], [3.34, 9.17, 26.2], [-6.69, 10.89, 26.22], [-3.92, 6.9, 26.16], [-8.79, 6.3, 26.25], [-2.77, 9.93, 25.96], [-7.25, 9.17, 25.87], [0.36, 3.01, 25.93], [-9.32, 4.63, 25.91]], "relaxed_positions_A": [[-6.22, 6.23, 7.17], [-6.23, 9.06, 7.73], [-4.16, 5.44, 8.87], [-4.15, 8.25, 9.41], [-4.14, 5.51, 11.74], [-4.14, 8.31, 12.27], [-6.21, 4.68, 13.43], [-6.21, 7.48, 13.97], [-6.21, 4.75, 16.28], [-6.21, 7.55, 16.81], [-6.21, 8.53, 17.97], [-4.1, 6.7, 18.47], [-6.01, 8.43, 21.02], [-4.09, 6.69, 22.77], [-4.36, 7.78, 23.78], [-6.62, 6.09, 23.63], [-0.01, 1.63, 7.17], [-0.02, 4.46, 7.73], [-8.3, 5.44, 8.87], [-8.29, 8.25, 9.41], [-8.28, 5.51, 11.74], [-8.28, 8.31, 12.27], [0.0, 0.08, 13.43], [0.0, 2.88, 13.97], [0.0, 0.15, 16.28], [0.0, 2.95, 16.81], [0.0, 3.93, 17.97], [-8.28, 6.7, 18.49], [-0.01, 3.93, 20.69], [-8.12, 6.63, 21.3], [-8.26, 7.79, 22.25], [0.09, 1.35, 22.9], [-2.08, 6.23, 7.17], [-2.09, 9.06, 7.73], [-0.02, 5.44, 8.87], [-0.01, 8.25, 9.41], [0.0, 5.51, 11.74], [0.0, 8.31, 12.27], [-2.07, 4.68, 13.43], [-2.07, 7.48, 13.97], [-2.07, 4.75, 16.28], [-2.07, 7.55, 16.81], [-2.07, 8.53, 17.97], [-0.04, 6.75, 18.53], [-2.26, 8.6, 21.83], [-0.07, 6.75, 21.31], [0.13, 7.69, 22.45], [-1.39, 5.54, 23.38], [-4.15, 10.83, 7.17], [-8.3, 4.46, 7.73], [-2.09, 10.05, 8.87], [-6.22, 3.65, 9.41], [-2.07, 10.11, 11.74], [-6.21, 3.7, 12.27], [-4.14, 9.29, 13.43], [-4.14, 12.08, 13.97], [-4.14, 9.36, 16.28], [-4.14, 12.15, 16.81], [-8.28, 3.93, 17.97], [-2.03, 11.3, 18.47], [-8.08, 3.82, 21.02], [-2.02, 11.28, 22.78], [-6.43, 3.16, 23.78], [-4.55, 10.7, 23.63], [2.06, 6.23, 7.17], [2.05, 9.06, 7.73], [-6.23, 10.05, 8.87], [-6.22, 12.85, 9.41], [-6.21, 10.11, 11.74], [-6.21, 12.91, 12.27], [2.07, 4.68, 13.43], [2.07, 7.48, 13.97], [2.07, 4.75, 16.28], [2.07, 7.55, 16.81], [2.07, 8.53, 17.97], [-6.21, 11.3, 18.49], [2.06, 8.54, 20.7], [-6.05, 11.24, 21.31], [-6.19, 12.4, 22.25], [2.17, 5.96, 22.91], [-0.01, 10.83, 7.17], [-4.16, 4.46, 7.73], [2.05, 10.05, 8.87], [-2.08, 3.65, 9.41], [2.07, 10.11, 11.74], [-2.07, 3.7, 12.27], [0.0, 9.29, 13.43], [-4.14, 2.88, 13.97], [0.0, 9.36, 16.28], [-4.14, 2.95, 16.81], [-4.14, 3.93, 17.97], [-2.11, 2.15, 18.53], [-4.33, 3.98, 21.84], [-2.15, 2.13, 21.33], [-1.95, 3.09, 22.46], [0.68, 10.13, 23.42], [-1.31, 5.8, 42.78], [-1.0, 2.88, 42.76], [0.74, 10.42, 42.77], [1.07, 7.51, 42.74], [-2.25, 4.24, 42.92], [-1.56, 1.16, 43.03], [-0.14, 8.83, 42.96], [0.52, 5.83, 42.99], [-1.96, 11.72, 41.48], [-1.32, 8.69, 41.47], [1.14, 4.83, 41.48], [-3.38, 4.08, 41.45], [2.37, 7.66, 41.42], [-2.11, 6.92, 41.44], [-4.8, 5.34, 41.43], [-4.16, 2.36, 41.44], [-1.46, 5.97, 39.84], [-0.79, 2.92, 39.83], [0.61, 10.59, 39.83], [1.28, 7.52, 39.83], [-2.3, 4.2, 39.85], [-1.58, 1.15, 39.87], [-0.16, 8.8, 39.85], [0.5, 5.8, 39.86], [-1.98, 11.73, 38.29], [-1.31, 8.67, 38.29], [1.12, 4.84, 38.29], [-3.37, 4.08, 38.29], [2.37, 7.65, 38.29], [-2.11, 6.91, 38.29], [-4.81, 5.35, 38.29], [-4.17, 2.36, 38.28], [-1.46, 5.97, 36.71], [-0.79, 2.92, 36.71], [0.6, 10.6, 36.71], [1.29, 7.53, 36.71], [-2.29, 4.2, 36.71], [-1.6, 1.16, 36.71], [-0.15, 8.8, 36.71], [0.49, 5.81, 36.71], [-1.98, 11.73, 35.14], [-1.31, 8.67, 35.14], [1.12, 4.84, 35.14], [-3.37, 4.08, 35.14], [2.37, 7.65, 35.14], [-2.11, 6.91, 35.14], [-4.81, 5.35, 35.14], [-4.17, 2.36, 35.14], [-1.46, 5.97, 33.57], [-0.79, 2.92, 33.57], [0.6, 10.6, 33.57], [1.29, 7.53, 33.57], [-2.29, 4.2, 33.57], [-1.6, 1.16, 33.57], [-0.15, 8.8, 33.57], [0.49, 5.81, 33.57], [-1.98, 11.73, 32.0], [-1.31, 8.67, 32.0], [1.12, 4.84, 32.0], [-3.37, 4.08, 32.0], [2.37, 7.65, 32.0], [-2.11, 6.91, 32.0], [-4.81, 5.35, 32.0], [-4.17, 2.36, 32.0], [-1.48, 5.98, 30.42], [-0.79, 2.92, 30.44], [0.59, 10.6, 30.43], [1.28, 7.53, 30.44], [-2.29, 4.2, 30.44], [-1.6, 1.16, 30.44], [-0.15, 8.8, 30.44], [0.48, 5.81, 30.44], [-1.99, 11.73, 28.79], [-1.32, 8.68, 28.89], [1.13, 4.83, 28.9], [-3.39, 4.08, 28.91], [2.36, 7.65, 28.88], [-2.11, 6.92, 28.86], [-4.82, 5.35, 28.86], [-4.17, 2.35, 28.87], [-1.49, 5.99, 27.25], [-0.84, 2.94, 27.29], [0.57, 10.6, 27.25], [1.25, 7.54, 27.3], [-2.3, 4.22, 27.33], [-1.61, 1.17, 27.31], [-0.14, 8.8, 27.31], [0.48, 5.81, 27.31], [-1.89, 11.68, 25.54], [-1.53, 8.64, 25.97], [1.24, 4.65, 26.02], [-3.61, 4.06, 26.01], [2.37, 7.69, 25.8], [-2.07, 6.91, 25.72], [-4.77, 5.38, 25.75], [-4.13, 2.38, 25.74], [-6.49, 8.1, 42.78], [-6.17, 5.19, 42.76], [-4.43, 12.72, 42.77], [-4.1, 9.81, 42.74], [-7.43, 6.54, 42.92], [-6.73, 3.46, 43.03], [-5.31, 11.13, 42.96], [-4.66, 8.13, 42.99], [3.22, 9.41, 41.48], [-6.49, 10.99, 41.47], [-4.03, 7.13, 41.48], [-8.56, 6.38, 41.45], [-2.81, 9.96, 41.42], [-7.28, 9.22, 41.44], [0.38, 3.04, 41.43], [-9.33, 4.66, 41.44], [-6.64, 8.27, 39.84], [-5.97, 5.23, 39.83], [-4.57, 12.89, 39.83], [-3.89, 9.82, 39.83], [-7.48, 6.51, 39.85], [-6.76, 3.45, 39.87], [-5.33, 11.1, 39.85], [-4.68, 8.1, 39.86], [3.19, 9.42, 38.29], [-6.48, 10.97, 38.29], [-4.06, 7.14, 38.29], [-8.54, 6.38, 38.29], [-2.81, 9.96, 38.29], [-7.29, 9.21, 38.29], [0.37, 3.04, 38.29], [-9.34, 4.66, 38.28], [-6.64, 8.27, 36.71], [-5.96, 5.22, 36.71], [-4.58, 12.9, 36.71], [-3.89, 9.83, 36.71], [-7.47, 6.5, 36.71], [-6.77, 3.46, 36.71], [-5.33, 11.1, 36.71], [-4.68, 8.11, 36.71], [3.19, 9.42, 35.14], [-6.48, 10.97, 35.14], [-4.06, 7.14, 35.14], [-8.54, 6.38, 35.14], [-2.81, 9.96, 35.14], [-7.29, 9.21, 35.14], [0.37, 3.04, 35.14], [-9.34, 4.66, 35.14], [-6.64, 8.27, 33.57], [-5.96, 5.22, 33.57], [-4.58, 12.9, 33.57], [-3.89, 9.83, 33.57], [-7.47, 6.5, 33.57], [-6.77, 3.46, 33.57], [-5.33, 11.1, 33.57], [-4.68, 8.11, 33.57], [3.19, 9.42, 32.0], [-6.48, 10.97, 32.0], [-4.06, 7.14, 32.0], [-8.54, 6.38, 32.0], [-2.81, 9.96, 32.0], [-7.29, 9.21, 32.0], [0.37, 3.04, 32.0], [-9.34, 4.66, 32.0], [-6.63, 8.27, 30.42], [-5.96, 5.22, 30.42], [-4.55, 12.9, 30.43], [-3.88, 9.82, 30.43], [-7.46, 6.51, 30.45], [-6.76, 3.45, 30.41], [-5.31, 11.1, 30.44], [-4.68, 8.1, 30.41], [3.2, 9.42, 28.9], [-6.47, 10.98, 28.9], [-4.06, 7.15, 28.79], [-8.54, 6.37, 28.91], [-2.82, 9.96, 28.87], [-7.27, 9.21, 28.84], [0.37, 3.04, 28.87], [-9.33, 4.65, 28.85], [-6.58, 8.27, 27.23], [-5.94, 5.23, 27.22], [-4.51, 12.89, 27.23], [-3.86, 9.83, 27.24], [-7.46, 6.53, 27.31], [-6.74, 3.47, 27.18], [-5.3, 11.11, 27.29], [-4.66, 8.11, 27.18], [3.32, 9.24, 26.02], [-6.72, 10.95, 26.05], [-3.98, 7.08, 25.54], [-8.83, 6.38, 26.08], [-2.74, 10.0, 25.79], [-7.28, 9.23, 25.68], [0.33, 3.09, 25.76], [-9.34, 4.7, 25.72]], "largest_force_eV_per_A": 0.052}, "notes_on_the_results": {"warnings": ["The joined cell has rearranged, moving an atom of O in RbO by 1.4 Å, and another search could end elsewhere."]}, "run_times": ["structure search with the learned potential PET-MAD and D3 (288 atoms): 577 s on 16 vCPUs (AMD EPYC).", "r²SCAN+rVV10 potentials and edges of a bulk crystal in our DFT code, 2 runs (4 to 8 atoms): 5 to 8 s each on 16 vCPUs (AMD EPYC, Intel Xeon).", "HSE06 band edges of a bulk crystal in our DFT code, 2 runs (4 to 8 atoms): 6 to 14 s each on 16 vCPUs (AMD EPYC, Intel Xeon).", "r²SCAN+rVV10 relaxation of a slab in our DFT code, 3 runs (96 to 288 atoms): 57 to 2,556 s each on 16 vCPUs (AMD EPYC, Intel Xeon).", "r²SCAN+rVV10 single point of a slab in our DFT code, 3 runs (96 to 288 atoms): 30 to 384 s each on 16 vCPUs (AMD EPYC, Intel Xeon)."]}